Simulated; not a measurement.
{"series": "Reactions at a model of a methoxy group (silica, as Si(OCH3)(OSiH3)3), at its Si–OCH3: addition", "what_changes": "the molecule", "about": "These values are gathered from the members' own records, and the series may have further members that aren't given here. A pair of members is compared in the methods that have both. The methods disagree on it if two put it in opposite orders, each by more than any stated margin, and it's otherwise too close to tell if one is within that margin. Signs are counted likewise. A percentage is null where the mean size is within the margin. Agreement between methods doesn't show that they're right.", "quantities": [{"quantity": "the reaction's enthalpy at 298 K, in kJ/mol", "methods_and_checks": ["Single points in def2-TZVPD in PySCF, on ωB97X-D3(BJ) structures (or in a few cases ωB97X-V's) that the learned potential OrbMol-v2 proposed, with harmonic thermal terms. Each is one reaction of free molecules in the gas, which was listed by rule, and the pair may react faster in another way. Against measurements on small molecules, ωB97M-V missed three of our five marks. Its reaction enthalpies are off by 7 kJ/mol on average (8%) in 27 cases with no transition metal, which passed, and by 20 (24%) in 14 with one, which missed. Its 16 rates of abstraction are off threefold on average, which passed. Its 12 other rates are off twentyfold, and their changes between like cases by 106%, which missed. The worst are its only two of transition metals: Ti(NMe2)4 with NH3 is ten million times too slow, for no known reason, and Fe(CO)4 with H2, which changes spin, 20,000 times too fast. Its 20 activation energies are off by 7 kJ/mol (42%), which missed. In that order CCSD(T), which lacks that Ti case, is off by 6%, 16%, elevenfold, eightfold and 21%. Four more cases have no calculated rate. Nearly all the rates are of silanes and germanes, and none is of Mo, W, Ru, Rh or Ir, nor of an exchange between centres, a silylation, an addition to an oxo or a transfer of O. The second reactant is a small molecule that stands for one site of a surface, and its other groups only cap the bonds that would go on into the solid. It's free in the gas, so it lacks the solid's stiffness, crowding and neighbouring sites, and a cap that bends round and binds can set a value or a trend. Each molecule is taken as a monomer, though some dimerise, as many of Al's do. No site's model was checked against a measurement on a surface. So a small difference between two sites may be chance."], "members": [{"member": "MoO2Br2 + Si(OCH3)(OSiH3)3 → MoO(OSi(OSiH3)3)(CH3O)Br2", "note": "Its own record has doubts.", "ωB97M-V": -56.5, "PW6B95-D3(BJ)": -68.1, "PBE0-D3(BJ)": -61.6, "r²SCAN-D4": -62.1}, {"member": "MoOCl4 + Si(OCH3)(OSiH3)3 → Mo(OSi(OSiH3)3)(CH3O)Cl4", "ωB97M-V": -11.5, "PW6B95-D3(BJ)": -36.9, "PBE0-D3(BJ)": -29.9, "r²SCAN-D4": -40.2}, {"member": "MoOF4 + Si(OCH3)(OSiH3)3 → Mo(OSi(OSiH3)3)(CH3O)F4", "ωB97M-V": -17.3, "PW6B95-D3(BJ)": -36.2, "PBE0-D3(BJ)": -29.0, "r²SCAN-D4": -45.9}, {"member": "RuO4 + Si(OCH3)(OSiH3)3 → RuO3(OSi(OSiH3)3)(CH3O)", "note": "Its own record has doubts.", "ωB97M-V": 86.7, "PW6B95-D3(BJ)": 77.4, "PBE0-D3(BJ)": 78.5, "r²SCAN-D4": 60.5}], "agreement": {"margin": 4.0, "all methods": {"on_each_member's_sign": {"agree": 4, "disagree": 0}, "on_each_pair's_order": {"agree": 5, "disagree": 0, "too_close_to_tell": 1}}, "PW6B95-D3(BJ) against ωB97M-V": {"on_each_member's_sign": {"agree": 4, "disagree": 0}, "on_each_pair's_order": {"agree": 5, "disagree": 0, "too_close_to_tell": 1}, "mean_difference": -16.3, "mean_absolute_difference_as_percent_of_the_mean_size": 37.9, "mean_absolute_difference_in_changes_between_members_as_percent_of_their_mean_size": 12.8}, "PBE0-D3(BJ) against ωB97M-V": {"on_each_member's_sign": {"agree": 4, "disagree": 0}, "on_each_pair's_order": {"agree": 5, "disagree": 0, "too_close_to_tell": 1}, "mean_difference": -10.9, "mean_absolute_difference_as_percent_of_the_mean_size": 25.2, "mean_absolute_difference_in_changes_between_members_as_percent_of_their_mean_size": 10.0}, "r²SCAN-D4 against ωB97M-V": {"on_each_member's_sign": {"agree": 4, "disagree": 0}, "on_each_pair's_order": {"agree": 6, "disagree": 0}, "mean_difference": -22.3, "mean_absolute_difference_as_percent_of_the_mean_size": 51.8, "mean_absolute_difference_in_changes_between_members_as_percent_of_their_mean_size": 16.5}}}, {"quantity": "the enthalpy of the fastest path's highest saddle over the free reactants at 298 K, in kJ/mol", "methods_and_checks": ["Single points in def2-TZVPD in PySCF, on ωB97X-D3(BJ) structures (or in a few cases ωB97X-V's) that the learned potential OrbMol-v2 proposed, with harmonic thermal terms. Each is one reaction of free molecules in the gas, which was listed by rule, and the pair may react faster in another way. Against measurements on small molecules, ωB97M-V missed three of our five marks. Its reaction enthalpies are off by 7 kJ/mol on average (8%) in 27 cases with no transition metal, which passed, and by 20 (24%) in 14 with one, which missed. Its 16 rates of abstraction are off threefold on average, which passed. Its 12 other rates are off twentyfold, and their changes between like cases by 106%, which missed. The worst are its only two of transition metals: Ti(NMe2)4 with NH3 is ten million times too slow, for no known reason, and Fe(CO)4 with H2, which changes spin, 20,000 times too fast. Its 20 activation energies are off by 7 kJ/mol (42%), which missed. In that order CCSD(T), which lacks that Ti case, is off by 6%, 16%, elevenfold, eightfold and 21%. Four more cases have no calculated rate. Nearly all the rates are of silanes and germanes, and none is of Mo, W, Ru, Rh or Ir, nor of an exchange between centres, a silylation, an addition to an oxo or a transfer of O. The second reactant is a small molecule that stands for one site of a surface, and its other groups only cap the bonds that would go on into the solid. It's free in the gas, so it lacks the solid's stiffness, crowding and neighbouring sites, and a cap that bends round and binds can set a value or a trend. Each molecule is taken as a monomer, though some dimerise, as many of Al's do. No site's model was checked against a measurement on a surface. So a small difference between two sites may be chance."], "members": [{"member": "MoO2Br2 + Si(OCH3)(OSiH3)3 → MoO(OSi(OSiH3)3)(CH3O)Br2", "note": "Its own record has doubts.", "ωB97M-V": 37.1, "PW6B95-D3(BJ)": 26.6, "PBE0-D3(BJ)": 31.3, "r²SCAN-D4": 28.8}, {"member": "MoOCl4 + Si(OCH3)(OSiH3)3 → Mo(OSi(OSiH3)3)(CH3O)Cl4", "ωB97M-V": 64.7, "PW6B95-D3(BJ)": 46.6, "PBE0-D3(BJ)": 52.8, "r²SCAN-D4": 40.1}, {"member": "MoOF4 + Si(OCH3)(OSiH3)3 → Mo(OSi(OSiH3)3)(CH3O)F4", "ωB97M-V": 51.8, "PW6B95-D3(BJ)": 43.1, "PBE0-D3(BJ)": 48.6, "r²SCAN-D4": 32.2}], "agreement": {"margin": 4.0, "all methods": {"on_each_member's_sign": {"agree": 3, "disagree": 0}, "on_each_pair's_order": {"agree": 1, "disagree": 0, "too_close_to_tell": 2}}, "PW6B95-D3(BJ) against ωB97M-V": {"on_each_member's_sign": {"agree": 3, "disagree": 0}, "on_each_pair's_order": {"agree": 2, "disagree": 0, "too_close_to_tell": 1}, "mean_difference": -12.4, "mean_absolute_difference_as_percent_of_the_mean_size": 24.3, "mean_absolute_difference_in_changes_between_members_as_percent_of_their_mean_size": 34.1}, "PBE0-D3(BJ) against ωB97M-V": {"on_each_member's_sign": {"agree": 3, "disagree": 0}, "on_each_pair's_order": {"agree": 3, "disagree": 0}, "mean_difference": -6.97, "mean_absolute_difference_as_percent_of_the_mean_size": 13.6, "mean_absolute_difference_in_changes_between_members_as_percent_of_their_mean_size": 31.5}, "r²SCAN-D4 against ωB97M-V": {"on_each_member's_sign": {"agree": 3, "disagree": 0}, "on_each_pair's_order": {"agree": 2, "disagree": 0, "too_close_to_tell": 1}, "mean_difference": -17.5, "mean_absolute_difference_as_percent_of_the_mean_size": 34.2, "mean_absolute_difference_in_changes_between_members_as_percent_of_their_mean_size": 59.1}}}]}